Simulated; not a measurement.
{"property": "nucleation of a metal on a surface: a small cluster, flat against heaped", "metal": "Ag", "atoms": 3, "substrate": "bare TiN(111), ending in Ti", "series": ["Ag clusters on bare TiN(111), ending in Ti, by the number of atoms", "Clusters of 3 atoms on bare TiN(111), ending in Ti, by the metal", "Clusters of 3 Ag atoms, by the substrate"], "slab": "The slab was cut from the bulk crystal, with 7 atomic layers, of which 4 are Ti. The lowest 3 are held at the bulk's places. A held layer of O covers its back. Its cell has 96 atoms. This slab's lowest state is magnetic in r²SCAN+rVV10, and more weakly so in RPBE, which wasn't checked against a measurement.", "method": "Plane-wave PAW DFT, with a dipole correction, a 3×3 k-mesh and 0.15 eV of Gaussian smearing, from which the energies are extrapolated to none. PBEsol (cutoff 510 eV) chose the structures. r²SCAN+rVV10 (570 eV) and RPBE (510 eV) relaxed those again wherever they give a value, with no wider search. All are on r²SCAN+rVV10's lattice. In the DFT code each final energy had a search for lower electronic states with collinear spins, which doesn't try every magnetic order. There is no spin–orbit, zero-point or thermal term, and no vibrations were calculated. The free atom is in each method's lowest state, which needn't be the real atom's.", "search": "The learned potentials PET-MAD-S v1.6.0 and PET-OMat-S v1.0.0 (with D3) and a third one relaxed 370 random, grown and altered starts, and any that split or came within 4.3 Å of its periodic image was dropped. PBEsol at 450 eV on a 2×2 k-mesh shifted off Γ began to relax 14 of their low structures, and went on with 6, of which 4 had the full settings. A potential also chose some of the relaxations' steps, but every structure here ends on DFT's own forces (at most 0.06 eV/Å, or 0.08 in the other relaxed methods).", "definitions": "A cluster is heaped if an atom sits on top of others, or stands over 1.2 Å above one and clearly further from the slab, so an upright one counts. Any other is called flat, and can be tilted, puckered or even three-dimensional. Either may be a saddle. One under which a bond of the slab has parted counts apart, as reacted. Reactions, alloying and defects weren't searched for. But for their difference, the energies are of the lower of flat and heaped, and a positive binding is a gain.", "known_errors": "This method missed our own marks against measurements. In r²SCAN+rVV10, dimers' binding on metals had a median error of 47% (0.09 eV; always guessing the measured median gives 34%), too strong in 6 of 14, with the right sign in 10 of 11 changes over 0.1 eV. Lone atoms' binding, nearly all on metals, had a median error of 26% (0.53 eV; always guessing the measured median gives 15%), too strong in 21 of 26, with the right sign in 48 of 62 changes over 0.1 eV. Whether the flat cluster of six is the lower gave the observed wetting in 50 of 59 pairs, and wrongly said 'wets' in 9 and 'does not wet' in 0, while guessing that metals alone are wetted gets 50. No nitride, silica or passivated face was among these. A search of twice the effort from another seed, on 25 random pairs of this sort, ended over 0.1 eV lower for 8 of 129 structures and as much higher for 1 (by at most 1.2 eV, or 11% of that one's binding against free atoms). It found 6 forms that the first hadn't, and missed 3. With a denser mesh (and a metal one layer thicker) or a wider sheet, the binding per atom of 12 clusters of four against free atoms moved by at most 0.09 eV (2%). Heaped less flat moved by at most 0.11 eV (10% of its mean size), but for one case whose new search missed the lowest heap, by 2.0 eV.", "doubts": ["Some of these results are doubtful; see the notes after them."], "energies_eV": {"binding per atom, against lone adatoms": {"PBEsol": 0.12, "r²SCAN+rVV10": 0.15, "RPBE": 0.02}, "binding of the last atom, against a lone adatom": {"PBEsol": 0.21, "r²SCAN+rVV10": 0.28, "RPBE": 0.01}, "energy per atom over the bulk metal": {"PBEsol": -0.3, "r²SCAN+rVV10": -0.2, "RPBE": -0.51}, "binding per atom, against free atoms": {"PBEsol": 3.39, "r²SCAN+rVV10": 3.37, "RPBE": 2.52}}, "agreement_on_the_sign": {"binding per atom, against lone adatoms": "too close to tell, as a value is within 0.04 eV of zero"}, "forms_not_found": {"heaped": "Of the heaped structures that PBEsol followed, 6 became flat."}, "structures_in_PBEsol": {"surface_cell_ang": [[10.35, 0.0], [-5.17, 8.96]], "flat": {"shape": "planar", "raised_atoms": 0, "distances_between_neighbours_ang": [2.91, 2.91, 2.91], "each_atom's_nearest_in_the_slab_ang": ["Ti 2.74, Ti 2.74, Ti 2.79", "Ti 2.74, Ti 2.74, Ti 2.79", "Ti 2.74, Ti 2.74, Ti 2.79"], "heights_over_the_clean_slab's_highest_atom_but_H_ang": [2.13, 2.13, 2.13], "largest_move_of_a_slab_atom_but_H_ang": 0.02, "bader_charge_e": -1.73, "atoms'_Hirshfeld_moments_muB": [0.0, 0.0, 0.0], "moment_of_the_cell_muB": 4.5, "work_function_eV": 4.05, "binding_within_the_cluster_lifted_off_and_frozen_eV": 2.71, "binding_of_that_frozen_cluster_to_the_slab_eV": 7.45, "distance_to_its_periodic_image_ang": 8.0, "atoms_from_its_middle_ang": ["Ag 0.84 1.46 0.00", "Ag 0.84 -1.46 0.00", "Ag -1.68 0.00 0.00"], "nearest_slab_atoms_ang": ["Ti -0.87 -1.50 -2.14", "Ti -0.87 1.50 -2.14", "Ti 1.74 0.00 -2.14", "Ti -3.46 0.00 -2.14", "Ti 1.73 -3.00 -2.14", "Ti 1.73 3.00 -2.14"]}}, "lone_adatom": {"binding_against_the_free_atom_eV": {"PBEsol": 3.27, "r²SCAN+rVV10": 3.23, "RPBE": 2.5}, "in_PBEsol": {"each_atom's_nearest_in_the_slab_ang": ["Ti 2.72, Ti 2.73, Ti 2.74"], "heights_over_the_clean_slab's_highest_atom_but_H_ang": [2.1], "largest_move_of_a_slab_atom_but_H_ang": 0.02, "bader_charge_e": -0.64, "atoms'_Hirshfeld_moments_muB": [0.1], "moment_of_the_cell_muB": 5.9, "work_function_eV": 4.33}}, "free_atom's_unpaired_electrons": {"PBEsol": 1.0, "r²SCAN+rVV10": 1.0, "RPBE": 1.0}, "bulk_metal_cohesive_energy_eV": {"PBEsol": 3.09, "r²SCAN+rVV10": 3.17, "RPBE": 2.02}, "clean_slab_in_PBEsol": {"work_function_eV": 4.6}, "other_runs": "Those of the lone adatom, the clean slab and the other references are in this pair's record of two atoms, and each smaller cluster's in its own.", "notes_on_the_results": {"doubts": ["The program questioned the state or energy of the lone adatom in r²SCAN+rVV10 (unconfirmed_state), the lone adatom in RPBE (unconfirmed_state), the flat cluster of 2 in PBEsol (unconfirmed_state), the flat cluster of 2 in r²SCAN+rVV10 (unconfirmed_state), the flat cluster of 2 in RPBE (unconfirmed_state) and the flat cluster in r²SCAN+rVV10 (unconfirmed_state).", "The clean slab is magnetic in PBEsol, r²SCAN+rVV10 and RPBE, which may be an artefact, and the energies there include whatever of that magnetism the metal quenches."]}, "run_times": ["relaxations with a learned potential, and not DFT, 3 runs (99 atoms): 1 to 12 s each on one shared H100.", "search for a cluster's structures on the learned potential PET-MAD-S v1.6.0 (99 atoms): 316 s on 8 vCPUs (Intel Xeon).", "search for a cluster's structures on the learned potential PET-OMat-S v1.0.0 (99 atoms): 303 s on 8 vCPUs (Intel Xeon).", "PBEsol points of a first look at a cluster, in the DFT code, 4 runs (99 atoms): 125 to 996 s each on 16 vCPUs (Intel Xeon).", "PBEsol points of a first look at a cluster (first steps chosen on PET-OMat-S v1.0.0, corrected to them), in the DFT code, 8 runs (99 atoms): 100 to 1,085 s each on 16 vCPUs (AMD EPYC, Intel Xeon).", "PBEsol points of a first look at a cluster (first steps chosen on PET-MAD-S v1.6.0, corrected to them), in the DFT code, 2 runs (99 atoms): 109 to 261 s each on 16 vCPUs (AMD EPYC, Intel Xeon).", "PBEsol points that relax a cluster (first steps chosen on PET-OMat-S v1.0.0, corrected to them), in the DFT code, 2 runs (99 atoms): 236 to 621 s each on 16 vCPUs (Intel Xeon 6975P-C, Intel Xeon Platinum 8259CL).", "PBEsol points that relax a cluster, in the DFT code (99 atoms): 87 s on 16 vCPUs (AMD EPYC).", "PBEsol points that relax a cluster, with the search for lower states (first steps chosen on PET-MAD-S v1.6.0, corrected to them), in the DFT code, 2 runs (99 atoms): 1,265 to 1,363 s each on 32 vCPUs (AMD EPYC, Intel Xeon).", "PBEsol points that relax a cluster, with the search for lower states (first steps chosen on PET-OMat-S v1.0.0, corrected to them), in the DFT code (99 atoms): 2,234 s on 32 vCPUs (Intel Xeon).", "PBEsol points that relax a cluster, with the search for lower states, in the DFT code, 2 runs (99 atoms): 1,599 to 2,608 s each on 32 vCPUs (AMD EPYC 9755, Intel Xeon).", "r²SCAN+rVV10 points that relax a cluster, with the search for lower states (first steps chosen on PET-MAD-S v1.6.0, corrected to them), in the DFT code (99 atoms): 2,304 s on 32 vCPUs (Intel Xeon).", "RPBE points that relax a cluster, with the search for lower states (first steps chosen on PET-MAD-S v1.6.0, corrected to them), in the DFT code (99 atoms): 895 s on 32 vCPUs (Intel Xeon).", "PBEsol single points of a cluster lifted off its slab, with the search for lower states, in the DFT code (3 atoms): 82 s on 8 vCPUs (Intel Xeon)."]}